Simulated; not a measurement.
{"formula": "TaNb2Te6", "space_group": "Cm", "property": "orbital make-up of the electronic states", "method": {"name": "r²SCAN+rVV10, with Löwdin's projections of the states", "program": "our DFT code", "known_error": "In our tests on 61 crystals, our DFT code and VASP agreed within 0.05 eV on a centre and 1 point on a share nine times in ten, but another choice of orbitals often changes a share by 10 to 60% of itself, and typically moves a centre by 0.1 eV, or by 0.3 for an early metal's d and 0.7 for a metal's p."}, "notes": ["Our DFT code projects the states on free atoms' orbitals, made orthogonal by Löwdin's method, and our own script averages over energy, so counts and shares are approximate.", "A shell's centre is the mean energy of the middle 80% of its filled states, over all its element's atoms, and its marks are the means around their 10% and 90% points. Its count includes its share of the bonds, so a formally empty shell has one too.", "Energies are from the Fermi level, and states are counted down to −17 eV. A shell may have gaps between its marks, so its centre is a mean and needn't be a level. Weight in a distant band can pull a mark far out, and the centre too.", "Densities of states are of both spins, and are converged to about 5%, except beside narrow peaks and in dips. Those at the Fermi level are averaged over about 0.1 eV, so beside a steep edge they take in its tail.", "The rest of the states lies in shells that aren't named, such as most elements' outer s, or in no orbital, as between the atoms. Most metals' empty p shells aren't projected on, so their neighbours' counts and shares take in part of that weight.", "These states are calculated without spin–orbit coupling, which would split Ta 5d and Te 5p."], "caution": "The crystal's structure or ground state is in some doubt; see the notes after the results.", "structure": {"cell": {"a": 14.776, "b": 3.679, "c": 9.458, "beta": 110.84}, "sites": [["Ta", "2a", 0, 0, 0], ["Nb", "2a", 0.2773, 0, 0.5802], ["Nb", "2a", 0.6398, 0, 0.2922], ["Te", "2a", 0.2874, 0, 0.3037], ["Te", "2a", 0.3441, 0, 0.9108], ["Te", "2a", 0.6334, 0, 0.9838], ["Te", "2a", 0.6435, 0, 0.5974], ["Te", "2a", 0.9349, 0, 0.6715], ["Te", "2a", 0.9907, 0, 0.2764]], "relaxed_in": "r²SCAN+rVV10", "starting_structure": "a guess, made by putting other elements into another crystal's structure, and relaxing or resizing it with learned potentials"}, "values": {"filled_shells": {"Ta 5d": {"electrons_per_atom": 4.1, "centre_eV": -2.61, "lower_mark_eV": null, "upper_mark_eV": -0.6}, "Nb 4d": {"electrons_per_atom": 4.4, "centre_eV": -2.34, "lower_mark_eV": null, "upper_mark_eV": -0.5}, "Te 5s": {"electrons_per_atom": 1.8, "centre_eV": -11.38, "lower_mark_eV": -12.4, "upper_mark_eV": -7.5}, "Te 5p": {"electrons_per_atom": 4.2, "centre_eV": -3.06, "lower_mark_eV": -5.1, "upper_mark_eV": -1.1}}, "states_at_the_fermi_level_per_eV_per_atom": 0.36, "mean_states_per_eV_per_atom_in_ranges_from_the_fermi_level": {"−1.5 to 0 eV": 0.61, "−0.3 to 0 eV": 0.39, "0 to 0.3 eV": 0.36, "0 to 1.5 eV": 0.43}, "shares_at_the_fermi_level_percent": {"Nb 4d": 45, "Te 5p": 36, "Ta 5d": 15, "Te 5s": 2, "the rest": 2}, "states_at_the_fermi_level_per_eV_per_atom_of_its_element": {"Ta 5d": 0.49, "Nb 4d": 0.73, "Te 5s": 0.01, "Te 5p": 0.2}}, "ground_state": {"method": "r²SCAN+rVV10", "program": "our DFT code", "energy_above_hull_meV_per_atom": 0, "magnetic_order": "none"}, "notes_on_the_results": {"notes": ["Part of Ta 5d lies far down, among the s bands, which pull its lower mark down to −7.2 eV, so that isn't given as a value.", "Part of Nb 4d lies far down, among the s bands, which pull its lower mark down to −6.7 eV, so that isn't given as a value.", "Within 1.5 eV of the Fermi level the density of states, per eV and atom and averaged over about 0.1 eV, is highest (0.98) at the lower end of that range. Within 1.5 eV of the Fermi level it is lowest (0.31) at +0.40 eV.", "The remaining notes are on the crystal's structure and ground state.", "Learned potentials relaxed some other structures of this formula and put them higher, and DFT didn't calculate them, so one may still be lower."]}, "run_times": {"this_property": ["Our DFT code, r²SCAN+rVV10 single point with density of states (9 atoms, 400 k-points, 2,888-point k-mesh for the density of states): 2.4 min on 16 vCPUs (AMD EPYC)."]}}